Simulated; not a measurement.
{"formula": "CuNiSe4", "space_group": "P2_1/c", "property": "Bader charges", "method": {"name": "r²SCAN, with Bader's analysis of the density", "program": "our DFT code", "known_error": "In our tests on over 100 crystals, our DFT code's and VASP's mean charges of an element differed by 0.01 e in the median, and by about 0.3 e at most, in perchlorates, where our DFT code's match a calculation with all the electrons."}, "notes": ["A Bader charge is not an oxidation state: in a salt it's usually smaller, and in an alloy it also counts how the atoms share the space.", "Our own script averages the atoms' charges, and gives any maximum of the density on a bond between two like atoms of a non-metal or metalloid to those atoms.", "Electrons between the atoms, as in an electride, count as an atom's unless the density has a maximum there.", "The remaining notes are on the crystal's structure and ground state.", "Without a U, r²SCAN can turn an insulating sulfide or selenide with moments into a metal, as r²SCAN did GaV₄S₈ in our tests, though most such metals had no gap in HSE06 either.", "r²SCAN can give a metal moments that are too large, or that the real one lacks, and can choose the wrong order."], "values": {"mean_charges_e": {"Cu": 0.53, "Ni": 0.61, "Se": -0.29}, "mean_basin_volumes_Å3": {"Cu": 12.1, "Ni": 11.6, "Se": 22.0}}, "structure": {"cell": {"a": 6.077, "b": 6.068, "c": 6.059, "beta": 90.49}, "sites": [["Cu", "2a", 0, 0, 0], ["Ni", "2d", 0.5, 0, 0.5], ["Se", "4e", 0.1163, 0.1088, 0.3901], ["Se", "4e", 0.3927, 0.6163, 0.384]], "relaxed_in": "r²SCAN", "starting_structure": "a guess, made by putting other elements into another crystal's structure, and relaxing or resizing it with learned potentials"}, "ground_state": {"method": "r²SCAN", "program": "our DFT code", "energy_above_hull_meV_per_atom": 0, "magnetic_order": "antiferromagnetic"}, "run_times": {"this_property": ["Our DFT code, r²SCAN single point with Bader charges (12 atoms, 392 k-points, spin-polarised): 2.2 min on 16 vCPUs (AMD EPYC)."]}}